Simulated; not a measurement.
{"material": "P6₃/mmc MoS₂(0001) on Fm-3m CaTe(100)", "family": "junctions of semiconductors and insulators", "design": {"substrate": "CaTe", "film": "MoS2", "fit": 1}, "method": "One abrupt interface between two stoichiometric slabs in vacuum, at 0 K, with the film strained to the substrate. Indices are on the axes of each space group's standard setting. Each crystal was relaxed beforehand in r²SCAN+rVV10 in VASP. The learned potential PET-MAD ranked its faces and endings, and with D3 chose the arrangement, and but for magnetic metals and some other magnets set the film's thinning and inner displacements and each slab's far face, which DFT holds as they are. r²SCAN+rVV10 in our DFT code (PAW, 480 eV, dipole correction) relaxed up to 6 Å on each side of the interface, and the same atoms of each slab alone, for up to three pairs of endings. The values are those of the pair with the highest work of separation less the cost of its two cuts, which is the potential's less what the bare slabs gain in DFT. Band edges are those of the unstrained bulk crystals in HSE06, plus any spin–orbit shift from r²SCAN in VASP, lined up by the atoms' potentials in each slab's middle, and followed to the interface along any field there.", "check_against_measurements": {"summary": "The valence offsets were compared with published measurements on 103 pairs, whatever face was measured, and the conduction offsets on 40, many of them derived from measured gaps. They were 0.91 and 0.93 eV off (root mean square). Half of the valence offsets were within 0.38 eV, but 19 missed by over 1 eV, and the worst by 3.9 eV. Sorted afterwards, those with a face that is said to be made neutral by a partly filled plane, or with a warning of a field, did no better than predicting no change, and those with a gap of over 6 eV were about 1.2 eV off. The work and the dipole are unchecked. About a fifth of the library was added after this comparison: most of its magnets, ordered alloys and semimetals, every crystal of over 24 atoms, and those with Pr, Nd or a noble gas.", "properties": {"valence offset": {"bar": "missed, with a mean error in a change of 0.92 eV, against a bar of 0.35 and 1.76 for predicting no change", "least_change_taken_as_resolved": "0.95 eV"}, "conduction offset": {"bar": "missed, with a mean error in a change of 0.70 eV, against a bar of 0.35 and 1.42 for predicting no change", "least_change_taken_as_resolved": "0.95 eV"}}}, "known_limit": "Our DFT code often warns that a k-mesh, which is shifted off Γ, lacks the crystal's symmetry. For 107 bulk crystals with that warning, the HSE06 gaps were within 0.1 eV of VASP's. Its effect on the slabs is untested.", "warnings": ["Nothing tests how far the two crystals would react in time, or whether this interface could be grown. Other faces, endings or oxygen contents can give very different values."], "substrate": {"formula": "CaTe", "space_group": "Fm-3m", "lattice_lengths_A": [6.36, 6.36, 6.36], "face": "(100)", "cells_in_the_ending": 1, "outer_planes_before_relaxing": "CaTe, CaTe at 3.2 Å", "on_the_relaxed_bare_face": "each element's outermost atom lies at a depth of 0.0 Å for Te and 0.2 Å for Ca", "hse06_gap_eV": 2.02, "r2scan_rvv10_gap_without_spin_orbit_coupling_eV": 1.9, "spin_orbit_coupling_included": true, "bare_ionisation_energy_eV": 4.67, "bare_electron_affinity_eV": 2.64}, "film": {"formula": "MoS2", "space_group": "P6_3/mmc", "lattice_lengths_A": [3.175, 3.175, 12.402], "face": "(0001)", "cells_in_the_ending": 1, "outer_planes_before_relaxing": "S, Mo at 1.6 Å", "on_the_relaxed_bare_face": "each element's outermost atom lies at a depth of 0.0 Å for S and 1.6 Å for Mo", "note": "The lattice lengths are the unstrained crystal's, and the bare levels the strained film's.", "hse06_gap_eV": 1.45, "r2scan_rvv10_gap_without_spin_orbit_coupling_eV": 1.01, "spin_orbit_coupling_included": true, "bare_ionisation_energy_eV": 5.64, "bare_electron_affinity_eV": 4.2}, "fit": "12 cells of MoS₂(0001) on 5 of CaTe(100), with [11-20] along [001], in 101.1 Å² and 204 atoms; the film is strained by +0.2% and −3.6% in the plane and +1.5% along its normal", "values": {"valence_offset_eV": -0.83, "conduction_offset_eV": -1.4, "work_of_separation_J_per_m2": 0.32, "shortest_distance_across_A": 3.49, "interface_dipole_eV": 0.15, "alignment": "staggered (type II), with the lower conduction edge in MoS₂ and the higher valence edge in CaTe"}, "standard_errors": {}, "definitions": {"valence_offset_eV": "The film's valence edge less the substrate's.", "conduction_offset_eV": "The film's conduction edge less the substrate's.", "work_of_separation_J_per_m2": "The energy to part the interface into two relaxed slabs, with the film still strained.", "shortest_distance_across_A": "The shortest distance between an atom of the substrate and one of the film.", "interface_dipole_eV": "How far joining raises the film's levels against the substrate's, from where a common vacuum level puts them."}, "search": ["the learned potential PET-MAD, with D3's dispersion, relaxed 32 placings, and has a work of separation of 0.42 J/m² for this one", "CaTe ends, before relaxing and in one cell of its face, in CaTe, CaTe at 3.2 Å", "MoS₂ ends, before relaxing and in one cell of its face, in S, Mo at 1.6 Å"], "other_endings": [], "bonding": "shortest distance across 3.49 Å (S–Ca, the film's atom first); contacts within 1.17 times their covalent radii and 0.7 Å of both atoms' shortest: none", "structure": {"cell_A": [[4.497, 4.497, 0.0], [-13.491, 8.994, 0.0], [0.0, 0.0, 56.0]], "symbols": "Ca Te Ca Te Ca Te Ca Te Ca Te Ca Te Ca Te Ca Te Ca Te Ca Te Ca Te Ca Te Ca Te Ca Te Ca Te Ca Te Ca Te Ca Te Ca Te Ca Te Ca Te Ca Te Ca Te Ca Te Ca Te Ca Te Ca Te Ca Te Ca Te Ca Te S Mo S S Mo S S Mo S S Mo S S Mo S S Mo S S Mo S S Mo S S Mo S S Mo S S Mo S S Mo S S Mo S S Mo S S Mo S S Mo S S Mo S S Mo S S Mo S S Mo S S Mo S S Mo S S Mo S S Mo S S Mo S S Mo S S Mo S S Mo S S Mo S S Mo S S Mo S S Mo S S Mo S S Mo S S Mo S S Mo S S Mo S S Mo S S Mo S S Mo S S Mo S S Mo S S Mo S S Mo S S Mo S S Mo S S Mo S S Mo S", "substrate_atoms": 60, "positions_from_the_learned_potential_A": [[-6.74, 11.24, 7.63], [-8.99, 8.99, 7.47], [-8.99, 9.0, 10.68], [-6.74, 11.24, 10.73], [-6.75, 11.24, 13.88], [-8.99, 8.99, 13.88], [-8.99, 8.99, 17.06], [-6.75, 11.24, 17.06], [-6.74, 11.24, 20.27], [-8.99, 8.99, 20.22], [-9.0, 8.98, 23.44], [-6.75, 11.24, 23.38], [-2.24, 6.74, 7.63], [-4.49, 4.5, 7.47], [-4.49, 4.5, 10.68], [-2.25, 6.75, 10.73], [-2.25, 6.75, 13.88], [-4.5, 4.5, 13.88], [-4.5, 4.5, 17.06], [-2.25, 6.75, 17.06], [-2.25, 6.74, 20.27], [-4.5, 4.49, 20.22], [-4.49, 4.5, 23.43], [-2.26, 6.74, 23.37], [-6.74, 6.74, 7.63], [-4.49, 8.99, 7.47], [-4.49, 9.0, 10.68], [-6.74, 6.75, 10.73], [-6.75, 6.75, 13.88], [-4.5, 8.99, 13.88], [-4.5, 8.99, 17.06], [-6.75, 6.75, 17.06], [-6.75, 6.74, 20.27], [-4.5, 8.99, 20.22], [-4.51, 8.98, 23.43], [-6.75, 6.74, 23.37], [-11.24, 11.24, 7.63], [-13.49, 8.99, 7.47], [-13.48, 9.0, 10.68], [-11.24, 11.24, 10.73], [2.25, 2.25, 13.88], [0.0, 0.0, 13.88], [0.0, 0.0, 17.06], [2.25, 2.25, 17.06], [-11.24, 11.24, 20.26], [-9.0, 13.49, 20.22], [-13.49, 9.0, 23.44], [-11.24, 11.23, 23.36], [-2.24, 2.25, 7.63], [0.0, 4.5, 7.47], [0.01, 4.5, 10.68], [-2.25, 2.25, 10.73], [-2.25, 2.25, 13.88], [0.0, 4.5, 13.88], [0.0, 4.5, 17.06], [-2.25, 2.25, 17.06], [-2.24, 2.25, 20.26], [0.0, 4.5, 20.22], [-0.01, 4.48, 23.43], [-2.24, 2.25, 23.36], [2.96, 4.87, 48.53], [2.46, 3.13, 46.96], [2.96, 4.87, 45.39], [2.45, 3.14, 42.34], [2.96, 4.88, 40.77], [2.45, 3.14, 39.2], [2.95, 4.89, 36.05], [2.44, 3.15, 34.47], [2.95, 4.89, 32.9], [2.43, 3.16, 29.89], [2.94, 4.91, 28.34], [2.43, 3.19, 26.77], [0.72, 2.63, 48.53], [0.21, 0.88, 46.96], [0.72, 2.63, 45.39], [0.2, 0.89, 42.34], [0.71, 2.63, 40.77], [0.2, 0.89, 39.2], [0.7, 2.64, 36.05], [0.2, 0.9, 34.47], [0.7, 2.64, 32.9], [0.2, 0.92, 29.88], [0.69, 2.66, 28.31], [0.17, 0.91, 26.73], [-12.03, 8.62, 48.53], [-8.04, 11.38, 46.96], [-12.03, 8.62, 45.39], [-8.04, 11.39, 42.34], [-12.03, 8.63, 40.77], [-8.04, 11.39, 39.2], [-12.04, 8.64, 36.05], [-8.05, 11.39, 34.47], [-12.04, 8.64, 32.9], [-8.06, 11.42, 29.88], [-12.05, 8.65, 28.3], [-8.08, 11.41, 26.74], [-6.78, 10.12, 48.53], [-7.29, 8.38, 46.96], [-6.78, 10.12, 45.39], [-7.29, 8.39, 42.34], [-6.79, 10.13, 40.77], [-7.29, 8.39, 39.2], [-6.79, 10.13, 36.05], [-7.3, 8.39, 34.47], [-6.79, 10.13, 32.9], [-7.31, 8.42, 29.87], [-6.81, 10.16, 28.3], [-7.31, 8.42, 26.73], [-9.78, 10.87, 48.53], [-10.29, 9.13, 46.96], [-9.78, 10.87, 45.39], [-10.29, 9.14, 42.34], [-9.78, 10.88, 40.77], [-10.29, 9.14, 39.2], [-9.79, 10.88, 36.05], [-10.3, 9.14, 34.47], [-9.79, 10.88, 32.9], [-10.31, 9.16, 29.87], [-9.81, 10.9, 28.32], [-10.3, 9.17, 26.72], [-9.03, 7.87, 48.53], [-5.04, 10.63, 46.96], [-9.03, 7.87, 45.39], [-5.04, 10.64, 42.34], [-9.03, 7.88, 40.77], [-5.04, 10.64, 39.2], [-9.04, 7.89, 36.05], [-5.05, 10.64, 34.47], [-9.04, 7.89, 32.9], [-5.07, 10.67, 29.88], [-9.05, 7.9, 28.3], [-5.05, 10.65, 26.73], [-3.78, 9.37, 48.53], [-4.29, 7.63, 46.96], [-3.78, 9.37, 45.39], [-4.29, 7.64, 42.34], [-3.79, 9.38, 40.77], [-4.29, 7.64, 39.2], [-3.79, 9.38, 36.05], [-4.3, 7.64, 34.47], [-3.79, 9.39, 32.9], [-4.32, 7.66, 29.88], [-3.81, 9.4, 28.31], [-4.32, 7.67, 26.73], [-6.03, 7.12, 48.53], [-6.54, 5.38, 46.96], [-6.03, 7.12, 45.39], [-6.54, 5.39, 42.34], [-6.04, 7.13, 40.77], [-6.54, 5.39, 39.2], [-6.04, 7.14, 36.05], [-6.55, 5.4, 34.47], [-6.04, 7.14, 32.9], [-6.57, 5.43, 29.89], [-6.06, 7.16, 28.3], [-6.56, 5.4, 26.76], [-5.28, 4.12, 48.53], [-1.29, 6.88, 46.96], [-5.28, 4.12, 45.39], [-1.3, 6.89, 42.34], [-5.29, 4.13, 40.77], [-1.3, 6.89, 39.2], [-5.29, 4.14, 36.05], [-1.3, 6.89, 34.47], [-5.29, 4.14, 32.9], [-1.33, 6.92, 29.9], [-5.31, 4.16, 28.33], [-1.3, 6.92, 26.78], [-0.03, 5.62, 48.53], [-0.54, 3.88, 46.96], [-0.03, 5.62, 45.39], [-0.55, 3.89, 42.34], [-0.04, 5.63, 40.77], [-0.55, 3.89, 39.2], [-0.05, 5.64, 36.05], [-0.55, 3.9, 34.47], [-0.05, 5.64, 32.9], [-0.57, 3.9, 29.89], [-0.06, 5.65, 28.34], [-0.56, 3.93, 26.73], [-3.03, 6.37, 48.53], [-3.54, 4.63, 46.96], [-3.03, 6.37, 45.39], [-3.55, 4.64, 42.34], [-3.04, 6.38, 40.77], [-3.55, 4.64, 39.2], [-3.04, 6.39, 36.05], [-3.55, 4.65, 34.47], [-3.04, 6.39, 32.9], [-3.56, 4.67, 29.89], [-3.06, 6.41, 28.31], [-3.58, 4.66, 26.73], [-2.28, 3.38, 48.53], [1.71, 6.13, 46.96], [-2.28, 3.38, 45.39], [1.7, 6.14, 42.34], [-2.29, 3.38, 40.77], [1.7, 6.14, 39.2], [-2.29, 3.39, 36.05], [1.7, 6.14, 34.47], [-2.29, 3.39, 32.9], [1.68, 6.18, 29.91], [-2.31, 3.41, 28.31], [1.67, 6.15, 26.78]], "relaxed_positions_A": [[-6.74, 11.24, 7.63], [-8.99, 8.99, 7.47], [-8.99, 9.0, 10.68], [-6.74, 11.24, 10.73], [-6.75, 11.24, 13.88], [-8.99, 8.99, 13.88], [-8.99, 8.99, 17.06], [-6.75, 11.24, 17.06], [-6.74, 11.24, 20.24], [-8.99, 8.99, 20.22], [-9.0, 8.99, 23.36], [-6.74, 11.24, 23.42], [-2.24, 6.74, 7.63], [-4.49, 4.5, 7.47], [-4.49, 4.5, 10.68], [-2.25, 6.75, 10.73], [-2.25, 6.75, 13.88], [-4.5, 4.5, 13.88], [-4.5, 4.5, 17.06], [-2.25, 6.75, 17.06], [-2.25, 6.75, 20.23], [-4.5, 4.5, 20.22], [-4.48, 4.5, 23.35], [-2.25, 6.75, 23.4], [-6.74, 6.74, 7.63], [-4.49, 8.99, 7.47], [-4.49, 9.0, 10.68], [-6.74, 6.75, 10.73], [-6.75, 6.75, 13.88], [-4.5, 8.99, 13.88], [-4.5, 8.99, 17.06], [-6.75, 6.75, 17.06], [-6.75, 6.74, 20.24], [-4.5, 8.99, 20.23], [-4.5, 8.98, 23.36], [-6.75, 6.74, 23.41], [-11.24, 11.24, 7.63], [-13.49, 8.99, 7.47], [-13.48, 9.0, 10.68], [-11.24, 11.24, 10.73], [2.25, 2.25, 13.88], [0.0, 0.0, 13.88], [0.0, 0.0, 17.06], [2.25, 2.25, 17.06], [-11.24, 11.24, 20.24], [-9.0, 13.49, 20.22], [-13.49, 9.0, 23.35], [-11.24, 11.24, 23.41], [-2.24, 2.25, 7.63], [0.0, 4.5, 7.47], [0.01, 4.5, 10.68], [-2.25, 2.25, 10.73], [-2.25, 2.25, 13.88], [0.0, 4.5, 13.88], [0.0, 4.5, 17.06], [-2.25, 2.25, 17.06], [-2.25, 2.25, 20.23], [0.0, 4.5, 20.22], [-0.01, 4.48, 23.35], [-2.25, 2.25, 23.4], [2.96, 4.88, 48.65], [2.45, 3.14, 47.08], [2.96, 4.88, 45.51], [2.45, 3.15, 42.46], [2.95, 4.89, 40.89], [2.45, 3.15, 39.32], [2.95, 4.9, 36.17], [2.44, 3.15, 34.59], [2.95, 4.9, 33.02], [2.42, 3.16, 29.92], [2.94, 4.91, 28.36], [2.43, 3.18, 26.78], [0.71, 2.63, 48.65], [0.2, 0.89, 47.08], [0.71, 2.63, 45.51], [0.2, 0.9, 42.46], [0.71, 2.64, 40.89], [0.2, 0.9, 39.32], [0.7, 2.65, 36.17], [0.19, 0.91, 34.59], [0.7, 2.65, 33.02], [0.19, 0.92, 29.9], [0.69, 2.66, 28.33], [0.17, 0.91, 26.74], [-12.03, 8.63, 48.65], [-8.04, 11.38, 47.08], [-12.03, 8.63, 45.51], [-8.05, 11.39, 42.46], [-12.04, 8.64, 40.89], [-8.05, 11.39, 39.32], [-12.04, 8.64, 36.17], [-8.05, 11.4, 34.59], [-12.04, 8.64, 33.02], [-8.06, 11.41, 29.9], [-12.05, 8.65, 28.32], [-8.08, 11.41, 26.76], [-6.78, 10.13, 48.65], [-7.29, 8.39, 47.08], [-6.78, 10.13, 45.51], [-7.3, 8.4, 42.46], [-6.79, 10.14, 40.89], [-7.3, 8.39, 39.32], [-6.79, 10.14, 36.17], [-7.3, 8.4, 34.59], [-6.8, 10.14, 33.02], [-7.32, 8.42, 29.89], [-6.81, 10.16, 28.32], [-7.32, 8.42, 26.74], [-9.78, 10.88, 48.65], [-10.29, 9.14, 47.08], [-9.78, 10.88, 45.51], [-10.29, 9.14, 42.46], [-9.79, 10.88, 40.89], [-10.29, 9.14, 39.32], [-9.79, 10.89, 36.17], [-10.3, 9.15, 34.59], [-9.79, 10.89, 33.02], [-10.31, 9.16, 29.9], [-9.81, 10.91, 28.34], [-10.31, 9.17, 26.74], [-9.03, 7.88, 48.65], [-5.04, 10.63, 47.08], [-9.03, 7.88, 45.51], [-5.05, 10.64, 42.46], [-9.04, 7.89, 40.89], [-5.05, 10.64, 39.32], [-9.04, 7.89, 36.17], [-5.05, 10.65, 34.59], [-9.04, 7.89, 33.02], [-5.07, 10.67, 29.9], [-9.05, 7.91, 28.32], [-5.06, 10.66, 26.75], [-3.78, 9.38, 48.65], [-4.29, 7.64, 47.08], [-3.78, 9.38, 45.51], [-4.3, 7.65, 42.46], [-3.79, 9.39, 40.89], [-4.3, 7.65, 39.32], [-3.8, 9.39, 36.17], [-4.3, 7.65, 34.59], [-3.8, 9.39, 33.02], [-4.32, 7.66, 29.89], [-3.81, 9.4, 28.33], [-4.32, 7.67, 26.74], [-6.03, 7.13, 48.65], [-6.54, 5.39, 47.08], [-6.03, 7.13, 45.51], [-6.55, 5.4, 42.46], [-6.04, 7.14, 40.89], [-6.55, 5.4, 39.32], [-6.05, 7.14, 36.17], [-6.55, 5.4, 34.59], [-6.05, 7.14, 33.02], [-6.57, 5.43, 29.91], [-6.06, 7.16, 28.31], [-6.56, 5.4, 26.77], [-5.28, 4.13, 48.65], [-1.3, 6.89, 47.08], [-5.28, 4.13, 45.51], [-1.3, 6.9, 42.46], [-5.29, 4.14, 40.89], [-1.3, 6.9, 39.32], [-5.3, 4.15, 36.17], [-1.31, 6.9, 34.59], [-5.3, 4.15, 33.02], [-1.33, 6.92, 29.92], [-5.31, 4.16, 28.35], [-1.3, 6.92, 26.79], [-0.04, 5.63, 48.65], [-0.55, 3.89, 47.08], [-0.04, 5.63, 45.51], [-0.55, 3.9, 42.46], [-0.04, 5.64, 40.89], [-0.55, 3.9, 39.32], [-0.05, 5.64, 36.17], [-0.56, 3.9, 34.59], [-0.05, 5.64, 33.02], [-0.57, 3.91, 29.91], [-0.06, 5.66, 28.36], [-0.56, 3.93, 26.75], [-3.04, 6.38, 48.65], [-3.54, 4.64, 47.08], [-3.04, 6.38, 45.51], [-3.55, 4.65, 42.46], [-3.04, 6.39, 40.89], [-3.55, 4.65, 39.32], [-3.05, 6.39, 36.17], [-3.55, 4.65, 34.59], [-3.05, 6.39, 33.02], [-3.56, 4.67, 29.9], [-3.06, 6.41, 28.32], [-3.58, 4.66, 26.74], [-2.29, 3.38, 48.65], [1.7, 6.14, 47.08], [-2.29, 3.38, 45.51], [1.7, 6.15, 42.46], [-2.29, 3.39, 40.89], [1.7, 6.15, 39.32], [-2.3, 3.4, 36.17], [1.69, 6.15, 34.59], [-2.3, 3.4, 33.02], [1.68, 6.18, 29.93], [-2.31, 3.41, 28.33], [1.67, 6.15, 26.79]], "largest_force_eV_per_A": 0.026}, "run_times": ["structure search with the learned potential PET-MAD and D3 (204 atoms): 222 s on 16 vCPUs (AMD EPYC).", "r²SCAN+rVV10 potentials and edges of a bulk crystal in our DFT code, 2 runs (2 to 6 atoms): 4 to 5 s each on 16 vCPUs (AMD EPYC, Intel Xeon).", "HSE06 band edges of a bulk crystal in our DFT code, 2 runs (2 to 6 atoms): 4 to 6 s each on 16 vCPUs (AMD EPYC).", "r²SCAN+rVV10 relaxation of a slab in our DFT code, 3 runs (60 to 204 atoms): 63 to 940 s each on 16 vCPUs (AMD EPYC, Intel Xeon).", "r²SCAN+rVV10 single point of a slab in our DFT code, 3 runs (60 to 204 atoms): 41 to 424 s each on 16 vCPUs (AMD EPYC)."]}